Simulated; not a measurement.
{"formula": "Rb2ReH9", "space_group": "P-62m", "property": "Bader charges", "method": {"name": "r²SCAN, with Bader's analysis of the density", "program": "our DFT code", "known_error": "In our tests on over 100 crystals, our DFT code's and VASP's mean charges of an element differed by 0.01 e in the median, and by about 0.3 e at most, in perchlorates, where our DFT code's match a calculation with all the electrons."}, "notes": ["Sites are numbered by element in the order of the structure's list, and are given only where an element's atoms differ by 0.05 e or more.", "A Bader charge is not an oxidation state: in a salt it's usually smaller, and in an alloy it also counts how the atoms share the space.", "Our own script averages the atoms' charges, and gives any maximum of the density on a bond between two like atoms of a non-metal or metalloid to those atoms.", "The values leave out spin–orbit coupling.", "The remaining notes are on the crystal's structure and ground state.", "The gap in r²SCAN is typically 20 to 30% too narrow, by our tests.", "With spin–orbit coupling a gap in r²SCAN is usually too narrow, so it needn't be nearer the real one than the gap without."], "structure": {"cell": {"a": 9.926, "c": 5.744}, "sites": [["Rb", "3f", 0.4094, 0, 0], ["Rb", "3g", 0.7378, 0, 0.5], ["Re", "1a", 0, 0, 0], ["Re", "2d", "1/3", "2/3", 0.5], ["H", "3f", 0.8313, 0, 0], ["H", "6i", 0.1216, 0, 0.2071], ["H", "6k", 0.1498, 0.519, 0.5], ["H", "12l", 0.2291, 0.6924, 0.2873]], "relaxed_in": "r²SCAN", "starting_structure": "a guess, made by putting other elements into another crystal's structure, and relaxing or resizing it with learned potentials"}, "values": {"mean_charges_e": {"Rb": 0.85, "Re": 1.24, "H": -0.33}, "charges_of_unlike_sites_e": {"H1": -0.28, "H2": -0.35, "H3": -0.28, "H4": -0.35}, "mean_basin_volumes_Å3": {"Rb": 29.2, "Re": 13.4, "H": 9.9}}, "ground_state": {"method": "r²SCAN", "program": "our DFT code", "energy_above_hull_meV_per_atom": 0, "magnetic_order": "none"}, "run_times": {"this_property": ["Our DFT code, r²SCAN single point with Bader charges (36 atoms, 112 k-points): 18 s on 16 vCPUs (Intel Xeon)."]}}